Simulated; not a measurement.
{"formula": "Y2Au6Ga", "space_group": "P-3m1", "property": "plasma frequency and Fermi velocity", "method": {"name": "r²SCAN", "program": "The DFT code and BoltzTraP2 26.3.1", "known_error": "In our tests on 28 metals, its plasma frequencies missed the measured ones by 13% in the median and were mostly too high, most of all in the magnets Fe and FeSn, at 1.7 and 2.6 times the measured."}, "notes": ["BoltzTraP2 interpolated the bands from 2650 irreducible k-points. The sums over the Fermi surface are at 300 K, without spin–orbit coupling. The plasma frequency is Drude's, unscreened. All electrons are taken to have one mean free path λ, which isn't calculated. Correlations that make electrons heavier are left out."], "values": {"plasma_frequency_eV": 4.73, "rms_fermi_velocity_1e5_m_per_s": 6.67, "resistivity_times_mean_free_path_1e-16_ohm_m2": 16.2, "lowest_plasma_frequency_eV": 4.21, "highest_plasma_frequency_eV": 4.97, "resistivity_times_mean_free_path_along_best_axis_1e-16_ohm_m2": 15.3, "resistivity_times_mean_free_path_along_worst_axis_1e-16_ohm_m2": 18.4}, "structure": {"cell": {"a": 6.256, "c": 5.346}, "sites": [["Y", "2d", "1/3", "2/3", 0.1778], ["Au", "6i", 0.1827, 0.8173, 0.6927], ["Ga", "1a", 0, 0, 0]], "relaxed_in": "r²SCAN", "starting_structure": "a guess, made by putting other elements into a known structure and scaling its cell"}, "ground_state": {"method": "r²SCAN", "program": "dft", "energy_above_hull_meV_per_atom": 51, "magnetic_order": "none"}, "notes_on_the_results": {"notes": ["The plasma frequency is 4.97 eV in the ab plane and 4.21 along c, with a root mean square of 4.73. On their own k-mesh, these sums have 0.39 states per eV and atom at the Fermi level.", "The resistivity times λ is 15.3 × 10⁻¹⁶ Ω m² in the ab plane and 18.4 along c, with a harmonic mean of 16.2."]}, "run_times": {"this_property": ["r²SCAN single point with band energies (9 atoms, 384 k-points, bands at 62 k-points): 40 s on 4 vCPUs (Intel Xeon).", "r²SCAN single point with band energies, 10 runs (9 atoms, 384 k-points): from 11 s (bands at 142 k-points) to 26 s (bands at 883 k-points) on 16 vCPUs, summing to 3.2 min.", "BoltzTraP2, band interpolation and Boltzmann transport, 5 runs (9 atoms): from 6 s (4 bands, 62 irreducible k-points) to 49 s (6 bands, 2,650 irreducible k-points) on 4 vCPUs (AMD EPYC), summing to 83 s.", "Together these used 59 vCPU-minutes."]}}